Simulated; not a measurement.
{"series": "The 180° wall on (100), with the tetragonal pattern reversed and the polar layers in register, moving so that the threefold oxygens pass through the cations' plane, into the next tetrahedron along c, with a proton bound to O, with a charge of +1, at (0.25, 0.75, 0.25) of the non-polar parent's cell, in a supercell of 192 sites", "what_changes": "the crystal", "about": "These values are gathered from the members' own records, and the series may have further members that aren't given here. A pair of members is compared in the methods that have both. The methods disagree on it if two put it in opposite orders, each by more than any stated margin, and it's otherwise too close to tell if one is within that margin. Signs are counted likewise. A percentage is null where the mean size is within the margin. Agreement between methods doesn't show that they're right.", "quantities": [{"quantity": "the defect's binding energy to the wall, in eV", "methods_and_checks": ["Plane-wave PAW DFT at 0 K in the DFT code. The structures are r²SCAN+rVV10's, and the other methods are single points on those, scaled to their own lattices. No measured binding energy was found. In cells of 1.5 to 2.25 times the area, those of 54 cases in wurtzites changed on average by 7% of their mean size (one more took another form), three in PbTiO₃ by 27% and nine in HfO₂ by 23%."], "members": [{"member": "HfO₂", "r²SCAN+rVV10": 0.348, "r²SCAN": 0.358, "PBEsol": 0.337, "LDA": 0.346, "HSE06": 0.376}, {"member": "Hf₀.₅Zr₀.₅O₂ (ordered, in planes that alternate along c)", "r²SCAN+rVV10": 0.349, "r²SCAN": 0.36, "PBEsol": 0.335, "LDA": 0.347, "HSE06": 0.378}, {"member": "ZrO₂", "r²SCAN+rVV10": 0.315, "r²SCAN": 0.326, "PBEsol": 0.307, "LDA": 0.318, "HSE06": 0.35}], "agreement": {"margin": 0.02, "all methods": {"on_each_member's_sign": {"agree": 3, "disagree": 0}, "on_each_pair's_order": {"agree": 2, "disagree": 0, "too_close_to_tell": 1}}, "r²SCAN against r²SCAN+rVV10": {"on_each_member's_sign": {"agree": 3, "disagree": 0}, "on_each_pair's_order": {"agree": 2, "disagree": 0, "too_close_to_tell": 1}, "mean_difference": 0.0107, "mean_absolute_difference_as_percent_of_the_mean_size": 3.2, "mean_absolute_difference_in_changes_between_members_as_percent_of_their_mean_size": 2.9}, "PBEsol against r²SCAN+rVV10": {"on_each_member's_sign": {"agree": 3, "disagree": 0}, "on_each_pair's_order": {"agree": 2, "disagree": 0, "too_close_to_tell": 1}, "mean_difference": -0.011, "mean_absolute_difference_as_percent_of_the_mean_size": 3.3, "mean_absolute_difference_in_changes_between_members_as_percent_of_their_mean_size": 17.6}, "LDA against r²SCAN+rVV10": {"on_each_member's_sign": {"agree": 3, "disagree": 0}, "on_each_pair's_order": {"agree": 2, "disagree": 0, "too_close_to_tell": 1}, "mean_difference": -0.000333, "mean_absolute_difference_as_percent_of_the_mean_size": 0.7, "mean_absolute_difference_in_changes_between_members_as_percent_of_their_mean_size": 14.7}, "HSE06 against r²SCAN+rVV10": {"on_each_member's_sign": {"agree": 3, "disagree": 0}, "on_each_pair's_order": {"agree": 2, "disagree": 0, "too_close_to_tell": 1}, "mean_difference": 0.0307, "mean_absolute_difference_as_percent_of_the_mean_size": 9.1, "mean_absolute_difference_in_changes_between_members_as_percent_of_their_mean_size": 20.6}}}, {"quantity": "the barrier of the step through the defect, as the mean of its two directions, less the clean wall's, in eV", "methods_and_checks": ["Plane-wave PAW DFT at 0 K in the DFT code. The structures are r²SCAN+rVV10's, and the other methods are single points on those, scaled to their own lattices. These barriers are for a periodic cell, and none has been checked against a measurement. In AlN eight defects' effects on one changed by 100% of their mean size, on average, in a cell of twice the area."], "members": [{"member": "HfO₂", "note": "Switching carries the defect along, and a wall that leaves it behind wasn't calculated.", "r²SCAN+rVV10": 0.017, "r²SCAN": 0.022, "PBEsol": 0.003, "LDA": -0.008, "HSE06": 0.023}, {"member": "Hf₀.₅Zr₀.₅O₂ (ordered, in planes that alternate along c)", "note": "Switching carries the defect along, and a wall that leaves it behind wasn't calculated.", "r²SCAN+rVV10": 0.015, "r²SCAN": 0.019, "PBEsol": 0.001, "LDA": -0.005, "HSE06": 0.02}, {"member": "ZrO₂", "note": "Switching carries the defect along, and a wall that leaves it behind wasn't calculated.", "r²SCAN+rVV10": 0.011, "r²SCAN": 0.016, "PBEsol": -0.005, "LDA": -0.014, "HSE06": 0.013}], "agreement": {"margin": 0.02, "all methods": {"on_each_member's_sign": {"agree": 0, "disagree": 0, "too_close_to_tell": 3}, "on_each_pair's_order": {"agree": 0, "disagree": 0, "too_close_to_tell": 3}}, "r²SCAN against r²SCAN+rVV10": {"on_each_member's_sign": {"agree": 0, "disagree": 0, "too_close_to_tell": 3}, "on_each_pair's_order": {"agree": 0, "disagree": 0, "too_close_to_tell": 3}, "mean_difference": 0.00467, "mean_absolute_difference_as_percent_of_the_mean_size": null, "mean_absolute_difference_in_changes_between_members_as_percent_of_their_mean_size": null}, "PBEsol against r²SCAN+rVV10": {"on_each_member's_sign": {"agree": 0, "disagree": 0, "too_close_to_tell": 3}, "on_each_pair's_order": {"agree": 0, "disagree": 0, "too_close_to_tell": 3}, "mean_difference": -0.0147, "mean_absolute_difference_as_percent_of_the_mean_size": null, "mean_absolute_difference_in_changes_between_members_as_percent_of_their_mean_size": null}, "LDA against r²SCAN+rVV10": {"on_each_member's_sign": {"agree": 0, "disagree": 0, "too_close_to_tell": 3}, "on_each_pair's_order": {"agree": 0, "disagree": 0, "too_close_to_tell": 3}, "mean_difference": -0.0233, "mean_absolute_difference_as_percent_of_the_mean_size": null, "mean_absolute_difference_in_changes_between_members_as_percent_of_their_mean_size": null}, "HSE06 against r²SCAN+rVV10": {"on_each_member's_sign": {"agree": 0, "disagree": 0, "too_close_to_tell": 3}, "on_each_pair's_order": {"agree": 0, "disagree": 0, "too_close_to_tell": 3}, "mean_difference": 0.00433, "mean_absolute_difference_as_percent_of_the_mean_size": null, "mean_absolute_difference_in_changes_between_members_as_percent_of_their_mean_size": null}}}, {"quantity": "the highest climb to pass the defect, in the harder direction, less the clean wall's barrier, in eV", "methods_and_checks": ["Plane-wave PAW DFT at 0 K in the DFT code. The structures are r²SCAN+rVV10's, and the other methods are single points on those, scaled to their own lattices. These barriers are for a periodic cell, and none has been checked against a measurement. In AlN eight defects' effects on one changed by 100% of their mean size, on average, in a cell of twice the area."], "members": [{"member": "HfO₂", "note": "Switching carries the defect along, and a wall that leaves it behind wasn't calculated.", "r²SCAN+rVV10": 0.364, "r²SCAN": 0.372, "PBEsol": 0.354, "LDA": 0.366, "HSE06": 0.392}, {"member": "Hf₀.₅Zr₀.₅O₂ (ordered, in planes that alternate along c)", "note": "Switching carries the defect along, and a wall that leaves it behind wasn't calculated.", "r²SCAN+rVV10": 0.365, "r²SCAN": 0.375, "PBEsol": 0.354, "LDA": 0.368, "HSE06": 0.394}, {"member": "ZrO₂", "note": "Switching carries the defect along, and a wall that leaves it behind wasn't calculated.", "r²SCAN+rVV10": 0.322, "r²SCAN": 0.33, "PBEsol": 0.316, "LDA": 0.333, "HSE06": 0.354}], "agreement": {"margin": 0.02, "all methods": {"on_each_member's_sign": {"agree": 3, "disagree": 0}, "on_each_pair's_order": {"agree": 2, "disagree": 0, "too_close_to_tell": 1}}, "r²SCAN against r²SCAN+rVV10": {"on_each_member's_sign": {"agree": 3, "disagree": 0}, "on_each_pair's_order": {"agree": 2, "disagree": 0, "too_close_to_tell": 1}, "mean_difference": 0.00867, "mean_absolute_difference_as_percent_of_the_mean_size": 2.5, "mean_absolute_difference_in_changes_between_members_as_percent_of_their_mean_size": 4.7}, "PBEsol against r²SCAN+rVV10": {"on_each_member's_sign": {"agree": 3, "disagree": 0}, "on_each_pair's_order": {"agree": 2, "disagree": 0, "too_close_to_tell": 1}, "mean_difference": -0.009, "mean_absolute_difference_as_percent_of_the_mean_size": 2.6, "mean_absolute_difference_in_changes_between_members_as_percent_of_their_mean_size": 11.6}, "LDA against r²SCAN+rVV10": {"on_each_member's_sign": {"agree": 3, "disagree": 0}, "on_each_pair's_order": {"agree": 2, "disagree": 0, "too_close_to_tell": 1}, "mean_difference": 0.00533, "mean_absolute_difference_as_percent_of_the_mean_size": 1.5, "mean_absolute_difference_in_changes_between_members_as_percent_of_their_mean_size": 20.9}, "HSE06 against r²SCAN+rVV10": {"on_each_member's_sign": {"agree": 3, "disagree": 0}, "on_each_pair's_order": {"agree": 2, "disagree": 0, "too_close_to_tell": 1}, "mean_difference": 0.0297, "mean_absolute_difference_as_percent_of_the_mean_size": 8.5, "mean_absolute_difference_in_changes_between_members_as_percent_of_their_mean_size": 9.3}}}]}